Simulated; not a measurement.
{"formula": "Nb6Ru5Ir", "space_group": "Cm", "property": "orbital make-up of the electronic states", "method": {"name": "r²SCAN, with Löwdin's projections of the states", "program": "our DFT code", "known_error": "In our tests on 61 crystals, our DFT code and VASP agreed within 0.05 eV on a centre and 1 point on a share nine times in ten, but another choice of orbitals often changes a share by 10 to 60% of itself, and typically moves a centre by 0.1 eV, or by 0.3 for an early metal's d and 0.7 for a metal's p."}, "notes": ["Our DFT code projects the states on free atoms' orbitals, made orthogonal by Löwdin's method, and our own script averages over energy, so counts and shares are approximate.", "A shell's centre is the mean energy of the middle 80% of its filled states, over all its element's atoms, and its marks are the means around their 10% and 90% points. Its count includes its share of the bonds, so a formally empty shell has one too.", "Energies are from the Fermi level, and states are counted down to −12 eV, or −17 for Nb 4d. A shell may have gaps between its marks, so its centre is a mean and needn't be a level. Weight in a distant band can pull a mark far out, and the centre too.", "Densities of states are of both spins, and are converged to about 5%, except beside narrow peaks and in dips. Those at the Fermi level are averaged over about 0.1 eV, so beside a steep edge they take in its tail.", "The rest of the states lies in shells that aren't named, such as most elements' outer s, or in no orbital, as between the atoms. Most metals' empty p shells aren't projected on, so their neighbours' counts and shares take in part of that weight.", "These states are calculated without spin–orbit coupling, which would split Ir 5d."], "values": {"filled_shells": {"Nb 4d": {"electrons_per_atom": 4.1, "centre_eV": -2.87, "lower_mark_eV": -5.0, "upper_mark_eV": -0.6}, "Ru 4d": {"electrons_per_atom": 7.3, "centre_eV": -2.83, "lower_mark_eV": -4.7, "upper_mark_eV": -1.0}, "Ir 5d": {"electrons_per_atom": 7.8, "centre_eV": -3.55, "lower_mark_eV": -5.1, "upper_mark_eV": -1.3}}, "states_at_the_fermi_level_per_eV_per_atom": 0.51, "mean_states_per_eV_per_atom_in_ranges_from_the_fermi_level": {"−1.5 to 0 eV": 0.84, "−0.3 to 0 eV": 0.63, "0 to 0.3 eV": 0.55, "0 to 1.5 eV": 0.84}, "shares_at_the_fermi_level_percent": {"Nb 4d": 49, "Ru 4d": 32, "Ir 5d": 6, "the rest": 14}, "states_at_the_fermi_level_per_eV_per_atom_of_its_element": {"Nb 4d": 0.5, "Ru 4d": 0.39, "Ir 5d": 0.35}}, "structure": {"cell": {"a": 14.346, "b": 4.32, "c": 7.013, "beta": 119.1}, "sites": [["Nb", "2a", 0, 0, 0], ["Nb", "2a", 0.0089, 0, 0.513], ["Nb", "2a", 0.3199, 0, 0.3257], ["Nb", "2a", 0.3625, 0, 0.8609], ["Nb", "2a", 0.6427, 0, 0.1424], ["Nb", "2a", 0.6936, 0, 0.6893], ["Ru", "2a", 0.1712, 0, 0.4418], ["Ru", "2a", 0.1743, 0, 0.9037], ["Ru", "2a", 0.5028, 0, 0.2914], ["Ru", "2a", 0.5054, 0, 0.7185], ["Ru", "2a", 0.837, 0, 0.5586], ["Ir", "2a", 0.8365, 0, 0.116]], "relaxed_in": "r²SCAN", "starting_structure": "a guess, made by putting other elements into another crystal's structure, and relaxing or resizing it with learned potentials"}, "ground_state": {"method": "r²SCAN", "program": "our DFT code", "energy_above_hull_meV_per_atom": 0, "magnetic_order": "none"}, "notes_on_the_results": {"notes": ["Within 1.5 eV of the Fermi level the density of states, per eV and atom and averaged over about 0.1 eV, is highest (1.55) at +1.40 eV. Within 1.5 eV of the Fermi level it is lowest (0.37) at +0.40 eV."]}, "run_times": {"this_property": ["Our DFT code, r²SCAN single point with density of states (12 atoms, 486 k-points, 2,816-point k-mesh for the density of states): 2.4 min on 16 vCPUs (AMD EPYC)."]}}